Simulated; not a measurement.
{"series": "Single impacts of Ar on amorphous SiO₂ with 2.1 OSiMe₃ and 2.1 OH per nm², along the normal, aimed at a point 0.1 Å from the highest Si atom", "what_changes": "the impact's energy", "about": "These values are gathered from the members' own records, and the series may have further members that aren't given here. A pair of members is compared in the methods that have both. The methods disagree on it if two put it in opposite orders, each by more than any stated margin, and it's otherwise too close to tell if one is within that margin. Signs are counted likewise. A percentage is null where the mean size is within the margin. Agreement between methods doesn't show that they're right.", "quantities": [{"quantity": "the share of its energy that the projectile takes away, in %", "methods_and_checks": ["Each value is from one trajectory of a neutral atom into a slab at rest, by Born–Oppenheimer dynamics in VASP in the functional that is named. It hasn't been checked against measurements. The periodic cells are small, which can change what leaves and the damage. Such cells were tested against much larger ones with Ar, on a learned potential. Where either cell lost an atom off its top, both lost as many in about 70%. The counts of broken bonds differed by 28% of their mean. Bonds are judged by distance."], "members": [{"member": "25 eV", "note": "In r²SCAN: The Ar is reflected, and keeps 1.65 eV (6.6% of its energy). Knocked off the top: CH₃. Once relaxed, atoms of the slab that have moved by over 1 Å: 2 Si, 4 C, 3 O and 15 H (the deepest began 2.6 Å beneath the host's top), of which 6 took a like atom's place (5 with no change of bonds, as when a group turns). The furthest move is 3.69 Å. Bonds between its remaining atoms that are broken: none. New ones: none. Its own record lists a doubt.", "r²SCAN": 6.6}, {"member": "50 eV", "note": "In r²SCAN: The Ar is reflected, and keeps 1.37 eV (2.7% of its energy). Nothing else leaves within 349 fs. Once relaxed, atoms of the slab that have moved by over 1 Å: 4 Si, 7 C, 1 O and 23 H (the deepest began 4.8 Å beneath the host's top), of which 4 took a like atom's place (4 with no change of bonds, as when a group turns). The furthest move is 3.91 Å. Bonds between its remaining atoms that are broken: 4 Si–O, 2 Si–C and 1 O–H. New ones: 3 Si–O, 1 Si–C, 1 C–O and 1 O–H (0.99 to 1.84 Å). Its own record lists a doubt.", "r²SCAN": 2.7}]}, {"quantity": "the projectile's greatest depth beneath the host's highest atom, in Å", "methods_and_checks": ["Each value is from one trajectory of a neutral atom into a slab at rest, by Born–Oppenheimer dynamics in VASP in the functional that is named. It hasn't been checked against measurements."], "members": [{"member": "25 eV", "note": "Its own record lists a doubt.", "r²SCAN": -1.31}, {"member": "50 eV", "note": "Its own record lists a doubt.", "r²SCAN": -1.03}]}, {"quantity": "the greatest kinetic energy of any of the slab's atoms, in eV", "methods_and_checks": ["Each value is from one trajectory of a neutral atom into a slab at rest, by Born–Oppenheimer dynamics in VASP in the functional that is named. It hasn't been checked against measurements."], "members": [{"member": "25 eV", "note": "Its own record lists a doubt.", "r²SCAN": 4.92}, {"member": "50 eV", "note": "Its own record lists a doubt.", "r²SCAN": 15.98}]}, {"quantity": "the potential energy at the step with the greatest force on the projectile, in eV", "methods_and_checks": ["Single points in VASP on structures from one r²SCAN trajectory for each member, counted from the slab at rest and the projectile far away. All the methods share those structures, and what an impact leaves is partly chance, so their agreement doesn't make a jump between members a trend. No such energy has been checked against a measurement."], "members": [{"member": "25 eV", "note": "Its own record lists a doubt.", "r²SCAN": 13.45, "r²SCAN+rVV10": 13.31, "PBEsol": 12.83, "RPBE": 14.03}, {"member": "50 eV", "note": "Its own record lists a doubt.", "r²SCAN": 26.32, "r²SCAN+rVV10": 26.18, "PBEsol": 25.46, "RPBE": 26.92}], "agreement": {"margin": 0.2, "all methods": {"on_each_member's_sign": {"agree": 2, "disagree": 0}, "on_each_pair's_order": {"agree": 1, "disagree": 0}}, "r²SCAN+rVV10 against r²SCAN": {"on_each_member's_sign": {"agree": 2, "disagree": 0}, "on_each_pair's_order": {"agree": 1, "disagree": 0}, "mean_difference": -0.14, "mean_absolute_difference_as_percent_of_the_mean_size": 0.7, "mean_absolute_difference_in_changes_between_members_as_percent_of_their_mean_size": 0.0}, "PBEsol against r²SCAN": {"on_each_member's_sign": {"agree": 2, "disagree": 0}, "on_each_pair's_order": {"agree": 1, "disagree": 0}, "mean_difference": -0.74, "mean_absolute_difference_as_percent_of_the_mean_size": 3.7, "mean_absolute_difference_in_changes_between_members_as_percent_of_their_mean_size": 1.9}, "RPBE against r²SCAN": {"on_each_member's_sign": {"agree": 2, "disagree": 0}, "on_each_pair's_order": {"agree": 1, "disagree": 0}, "mean_difference": 0.59, "mean_absolute_difference_as_percent_of_the_mean_size": 3.0, "mean_absolute_difference_in_changes_between_members_as_percent_of_their_mean_size": 0.2}}}, {"quantity": "the lasting energy of the relaxed slab and of all that left it, in eV", "methods_and_checks": ["Single points in VASP on structures from one r²SCAN trajectory for each member, counted from the slab at rest and the projectile far away. All the methods share those structures, and what an impact leaves is partly chance, so their agreement doesn't make a jump between members a trend. No such energy has been checked against a measurement. The periodic cells are small, which can change what leaves and the damage. Such cells were tested against much larger ones with Ar, on a learned potential. Where either cell lost an atom off its top, both lost as many in about 70%. The counts of broken bonds differed by 28% of their mean. Bonds are judged by distance."], "members": [{"member": "25 eV", "note": "Its own record lists a doubt.", "r²SCAN": 3.88, "r²SCAN+rVV10": 4.03, "PBEsol": 4.2, "RPBE": 3.56}, {"member": "50 eV", "note": "Its own record lists a doubt.", "r²SCAN": 4.02, "r²SCAN+rVV10": 3.86, "PBEsol": 3.81, "RPBE": 4.16}], "agreement": {"margin": 0.3, "all methods": {"on_each_member's_sign": {"agree": 2, "disagree": 0}, "on_each_pair's_order": {"agree": 0, "disagree": 1}}, "r²SCAN+rVV10 against r²SCAN": {"on_each_member's_sign": {"agree": 2, "disagree": 0}, "on_each_pair's_order": {"agree": 0, "disagree": 0, "too_close_to_tell": 1}, "mean_difference": -0.005, "mean_absolute_difference_as_percent_of_the_mean_size": 3.9, "mean_absolute_difference_in_changes_between_members_as_percent_of_their_mean_size": null}, "PBEsol against r²SCAN": {"on_each_member's_sign": {"agree": 2, "disagree": 0}, "on_each_pair's_order": {"agree": 0, "disagree": 0, "too_close_to_tell": 1}, "mean_difference": 0.055, "mean_absolute_difference_as_percent_of_the_mean_size": 6.7, "mean_absolute_difference_in_changes_between_members_as_percent_of_their_mean_size": null}, "RPBE against r²SCAN": {"on_each_member's_sign": {"agree": 2, "disagree": 0}, "on_each_pair's_order": {"agree": 0, "disagree": 0, "too_close_to_tell": 1}, "mean_difference": -0.09, "mean_absolute_difference_as_percent_of_the_mean_size": 5.8, "mean_absolute_difference_in_changes_between_members_as_percent_of_their_mean_size": null}}}]}